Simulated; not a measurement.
{"film": "amorphous In–Sn–Zn oxide (In:Sn:Zn = 4:1:1)", "defect": "an oxygen vacancy", "series": "Oxygen vacancies in amorphous In–Sn–Zn oxide (In:Sn:Zn = 4:1:1), from site to site", "method": "Plane-wave PAW DFT in our DFT code, at the one k-point (¼, ¼, ¼) and at the film's own fixed lattice. r²SCAN found the structures, with the middle of a smooth cutoff at 330 eV in the searches and then at 540 eV. HSE06, DD-PBE0 and HISS are single points at those structures, at 510 eV. DD-PBE0 has 1/ε∞ = 0.248 of exact exchange, by the film's calculated ε∞, and HISS is a double range-separated hybrid. An even number of electrons was relaxed without spin, and then tested for a lower magnetic state in r²SCAN, but in the hybrids only at saddles with a narrow gap. \"HSE06, relaxed\" is no single point, but has each structure converged again in HSE06. At each charge DFT relaxed starting structures about the site, and for a full shell that stayed there a learned potential proposed more. The lowest form at the site was taken, which needn't be the lowest in the cell. Where hops were searched, it then settled, step by step, into any lower minimum that it reaches with its electrons kept, either over less than 0.2 eV or, if that minimum is no hop away, by a way no higher than its lowest hop. Values are for the settled form unless they say otherwise. A vacancy lies at that O site of the perfect film which is left over when all O are matched to those by the least movement, so it can move while trapped electrons stay on some of the same metals. An ionised one often settles at another site, and its main level then includes that move. Annealing, which wasn't done, would let an ionised one find lower sites and the glass close up further about it, and so raise its levels. Where no other start held two electrons, some moved metals or an O by 1 to 3 Å to make room for them, and how fast such a form arises is unknown. A hop moves an O or H by over 1.5 Å to another site, or changes what an H is bonded to. It keeps any trapped electrons at every minimum and saddle on its way, and in r²SCAN has a barrier back of at least 0.15 eV. Its barrier is r²SCAN's highest saddle over the start, with no zero-point energy or correction for images. Where it has several, those within 0.1 eV of that one were tested too, and some lower ones, as where its prefactor is large. Its rate adds the waiting time over any of them that lengthens the wait by a quarter or more in some method. An untested one may still be the slowest. A rate is along that one way, and counts no time in any minimum but the start. A hop's end may fall further. A single hop may be undone, so these aren't the activation energies of diffusion. Climbing-image nudged elastic bands (NEBs) ran towards the likeliest neighbouring minima. A saddle was sought at each hump, and any that converged was relaxed down both sides, until saddles, or NEBs with no hump, joined the two ends, or a few rounds had run. The lowest hops found are given, with each sort of end in turn. Rates are from harmonic transition-state theory with quantum modes and no thermal expansion, times Skodje and Truhlar's tunnelling factor for a parabolic barrier. A prefactor is one saddle's rate divided by exp(−barrier/kT), so it includes the zero-point energy, which the barrier leaves out. Every method's rate has r²SCAN's prefactor, in which any other mode within 15 cm⁻¹ of zero counts as 15. The modes are the whole cell's, at the lower cutoff. Structures and charges are r²SCAN's. A metal counts as bonded to O and to H within 2.65 and 2.45 Å for In, 2.6 and 2.35 Å for Sn and 2.5 and 2.25 Å for Zn. A bond to O is broken or made if it passes that by 0.15 Å on both sides. Coordinates are in Å from the O, the vacant site, the H or the middle of two H.", "film's_making": "The film is modelled by 6 cubic and periodic cells of 150 atoms, with no surface and no hydrogen of their own. They're fully oxidised (In at +3, Sn at +4, Zn at +2), so no cation dopes them, and they have no carriers. A learned potential cooled each from a melt, at 30 K/ps from 1,900 to 700 K, at no pressure. Its cations began mixed at random, and cells so small can't show whether they would separate. r²SCAN relaxed the cells to zero pressure, though a cube keeps a shear stress, mostly of 1 to 2 GPa, and aged them: it put a vacancy (neutral, and +2) or a proton at each O, or a hydride beside each metal atom, relaxed, undid that and relaxed again, and kept forms that were over 0.04 eV lower with no O–O or metal–metal bond. A wider search can still find lower ones. A sputtered or ALD film isn't made so, and its structure may differ.", "known_errors": "A random sample of defects was repeated, across some tens of amorphous oxides of In or Sn with various other cations. At the same structures, 55 r²SCAN barriers differed in VASP by 0.04 eV (root mean square; 5% of their mean). Against the RPA at the same structures, 227 barriers differed by 14% of their mean in r²SCAN, 8% in HSE06, 7% in DD-PBE0 and 18% in HISS (root mean squares). On average r²SCAN's were 7% lower, and HISS's 7% higher. The following tests are of the same methods in amorphous In–Ga–Zn oxides, and not in this film. At 34 sites r²SCAN's search was repeated with twice the effort and another seed. Of their 50 lowest barriers, 37 stayed within 0.05 eV. The rest moved by a median of 24%, and three several-fold, mostly as the defect began in another form. At the full cutoff and with opposite finite differences, 12 hops' r²SCAN prefactors moved by 0.08 of a decade (root mean square; 20%), but the harmonic approximation itself wasn't tested. Converged again in cells eight times as large, in r²SCAN at the lower cutoff, 61 barriers moved by 0.10 eV (root mean square; 12% of their mean), and most where the defect rearranges the film widely. Nine more had saddles whose filled level lay over r²SCAN's conduction edge or within 0.3 eV of it, and at least four of those ionised. Even with their electrons kept at the defect, the nine fell by 25% on average (17% in HSE06 at those structures), and two by over 75%. ", "lab_check": "Nothing that this method gives for defects in this film has been checked against measurements. Against six measured amorphous oxides with Sn or Mg, HSE06's gaps were on average 31% too narrow, and HISS's and DD-PBE0's 12 and 15% off (root mean squares). What follows is of the same method in oxides of In, Ga and Zn alone. We found no measured barrier or rate that is known to be this defect's, so these values are unchecked. Models of films' anneals and transistors' drift that were built on like calculations have missed their tests against measurements.", "cell": {"atoms": "In40 Sn10 Zn10 O90", "side_Å": 12.52, "film's_density_g/cm³": 6.72}, "site": "cell 1, site 129 (In3Sn), an O that was chosen at random, apart from its cell's others", "charges": [{"charge": "+2", "start": {"vacant_O_site_in_the_perfect_film,_which_isn't_the_chosen_one": {"its_metals_(and_how_many_O_each_has)": "In at 2.08 Å (5 O), In at 2.15 Å (6 O), In at 2.27 Å (6 O), In at 2.53 Å (6 O)", "Bader_charge_e": -1.29, "electron's_potential_energy_over_the_mean_at_O_eV": 0.37}}, "search": "28 relaxations at neighbouring places, 42 NEBs and 45 saddles", "hops": [{"hop": "the vacancy moves", "saddles_on_the_way": 2, "film's_change": {"furthest_move": "O by 2.41 Å", "move_over_0.5_Å": "5 O, 2 Zn and 1 In", "bonds_broken": "5 In–O and 2 Zn–O", "bonds_made": "7 In–O, 1 Sn–O and 3 Zn–O"}, "saddle": {"its_unstable_mode_moves_most": "O", "moving_O's_metals": "In at 2.04 Å (4 O), In at 2.07 Å (4 O), In at 2.39 Å (6 O)", "atoms_within_3.5_Å_of_the_moving_O_xyz": "O 0.00 0.00 0.00; In 1.71 -1.00 0.47; In 0.21 0.68 -1.94; In -1.63 0.59 1.63; O -2.61 0.60 -0.27; O -1.44 -1.62 1.77; O 0.22 0.88 2.72; O 1.34 -1.01 -2.44; In -1.69 -2.46 -0.12; O 2.82 0.72 1.11; In 1.45 2.25 1.72; O -1.16 -0.05 -3.28; O 1.46 2.21 -2.28", "imaginary_wavenumber_cm⁻¹": 96}, "end": {"metals_about_the_emptied_site": "In4"}, "end_over_the_start_eV": {"r²SCAN": 0.46, "HSE06": 0.61, "DD-PBE0": 0.61, "HISS": 0.82, "HSE06, relaxed": 0.59}, "barrier_eV": {"r²SCAN": 0.76, "HSE06": 0.83, "DD-PBE0": 0.83, "HISS": 0.96, "HSE06, relaxed": 0.82}, "barrier's_range_across_methods": {"eV": 0.2, "percent_of_their_mean": 24}, "repeats": [{"method": "Exact exchange with RPA correlation in our DFT code, on r²SCAN's orbitals, with a screening cutoff of 200 eV and at the same k-point and structures. The program warns of so coarse a mesh, but in one InGaZnO₄ cell a 2×2×2 one moved a level and two barriers by under 0.01 eV (about 1% of a barrier).", "barrier_eV": 0.82}], "zero-point_change_eV": -0.04, "rates": {"100 °C": {"prefactor_THz": 26.0, "log10_of_the_rate_per_second": {"r²SCAN": 3.2, "HSE06": 2.1, "DD-PBE0": 2.2, "HISS": 0.5, "HSE06, relaxed": 2.3}, "range_in_decades": 2.7}, "250 °C": {"prefactor_THz": 24.0, "log10_of_the_rate_per_second": {"r²SCAN": 6.1, "HSE06": 5.3, "DD-PBE0": 5.4, "HISS": 4.2, "HSE06, relaxed": 5.4}, "range_in_decades": 1.9}, "400 °C": {"prefactor_THz": 23.0, "log10_of_the_rate_per_second": {"r²SCAN": 7.7, "HSE06": 7.1, "DD-PBE0": 7.1, "HISS": 6.2, "HSE06, relaxed": 7.2}, "range_in_decades": 1.5}}}, {"hop": "the vacancy moves", "saddles_on_the_way": 2, "at_the_highest": "a rearrangement on the way", "film's_change": {"furthest_move": "O by 2.02 Å", "move_over_0.5_Å": "8 O, 2 In and 1 Zn", "bonds_broken": "5 In–O and 3 Zn–O", "bonds_made": "5 In–O, 1 Sn–O and 2 Zn–O"}, "saddle": {"its_unstable_mode_moves_most": "In", "moving_O's_metals": "Zn at 1.88 Å (4 O), In at 2.09 Å (5 O), In at 2.20 Å (5 O)", "atoms_within_3.5_Å_of_the_moving_O_xyz": "O 0.00 0.00 0.00; Zn 1.25 0.88 -1.08; In 0.41 -0.35 2.02; In -2.19 -0.08 0.17; O -1.67 -2.17 0.42; O -1.63 0.64 2.15; O -2.00 1.97 -0.42; O 2.48 -0.20 1.63; In -0.54 -2.70 -1.28; O 2.13 -0.57 -2.22; O 0.28 1.92 -2.64; O 1.46 -2.90 -0.55; O -0.75 -1.32 -2.99", "imaginary_wavenumber_cm⁻¹": 46}, "end": {"metals_about_the_emptied_site": "In2SnZn"}, "end_over_the_start_eV": {"r²SCAN": 1.1, "HSE06": 1.32, "DD-PBE0": 1.32, "HISS": 1.62, "HSE06, relaxed": 1.24}, "barrier_eV": {"r²SCAN": 1.27, "HSE06": 1.51, "DD-PBE0": 1.51, "HISS": 1.86, "HSE06, relaxed": 1.52}, "barrier's_range_across_methods": {"eV": 0.59, "percent_of_their_mean": 38}, "zero-point_change_eV": -0.09, "rates": {"100 °C": {"prefactor_THz": 980.0, "log10_of_the_rate_per_second": {"r²SCAN": -2.1, "HSE06": -5.5, "DD-PBE0": -5.4, "HISS": -10.1, "HSE06, relaxed": -5.5}, "range_in_decades": 8.0}, "250 °C": {"prefactor_THz": 730.0, "log10_of_the_rate_per_second": {"r²SCAN": 2.6, "HSE06": 0.3, "DD-PBE0": 0.3, "HISS": -3.0, "HSE06, relaxed": 0.2}, "range_in_decades": 5.7}, "400 °C": {"prefactor_THz": 650.0, "log10_of_the_rate_per_second": {"r²SCAN": 5.3, "HSE06": 3.5, "DD-PBE0": 3.5, "HISS": 0.9, "HSE06, relaxed": 3.4}, "range_in_decades": 4.4}}}, {"hop": "the vacancy moves", "saddles_on_the_way": 4, "film's_change": {"furthest_move": "O by 2.64 Å", "move_over_0.5_Å": "6 O and 1 Zn", "bonds_broken": "6 In–O and 1 Zn–O", "bonds_made": "6 In–O, 1 Sn–O and 1 Zn–O"}, "saddle": {"its_unstable_mode_moves_most": "O", "moving_O's_metals": "In at 2.02 Å (5 O), In at 2.05 Å (5 O)", "atoms_within_3.5_Å_of_the_moving_O_xyz": "O 0.00 0.00 0.00; In 0.84 -1.11 -1.47; In 0.33 1.23 1.61; O -1.79 1.56 1.24; O -2.08 -1.56 -0.72; In -0.15 1.92 -2.16; Sn -1.16 -2.58 0.91; O 2.53 0.65 1.49; O 0.17 -3.03 -0.52; O 2.86 -0.91 -0.78; O 1.06 0.44 -2.92; In -3.18 0.24 -0.24; O -0.25 3.30 -0.63; In 2.81 -1.48 1.27; O -1.93 -1.58 2.39; O -2.49 1.83 -1.60", "imaginary_wavenumber_cm⁻¹": 185}, "end": {"metals_about_the_emptied_site": "In3"}, "end_over_the_start_eV": {"r²SCAN": -0.02, "HSE06": 0.02, "DD-PBE0": 0.02, "HISS": 0.11, "HSE06, relaxed": 0.01}, "barrier_eV": {"r²SCAN": 1.46, "HSE06": 1.56, "DD-PBE0": 1.56, "HISS": 1.72, "HSE06, relaxed": 1.55}, "barrier's_range_across_methods": {"eV": 0.26, "percent_of_their_mean": 17}, "zero-point_change_eV": -0.02, "rates": {"100 °C": {"prefactor_THz": 4.2, "log10_of_the_rate_per_second": {"r²SCAN": -7.0, "HSE06": -8.4, "DD-PBE0": -8.4, "HISS": -10.6, "HSE06, relaxed": -8.3}, "range_in_decades": 3.5}, "250 °C": {"prefactor_THz": 3.9, "log10_of_the_rate_per_second": {"r²SCAN": -1.4, "HSE06": -2.4, "DD-PBE0": -2.4, "HISS": -4.0, "HSE06, relaxed": -2.3}, "range_in_decades": 2.5}, "400 °C": {"prefactor_THz": 3.8, "log10_of_the_rate_per_second": {"r²SCAN": 1.7, "HSE06": 0.9, "DD-PBE0": 0.9, "HISS": -0.3, "HSE06, relaxed": 1.0}, "range_in_decades": 2.0}}}], "notes": ["The search also has a saddle that r²SCAN converged from a structure to which HSE06 had carried a higher one."]}, {"charge": "0", "start": {"vacant_O_site_in_the_perfect_film": {"its_metals_(and_how_many_O_each_has)": "Sn at 2.02 Å (6 O), In at 2.13 Å (6 O), In at 2.20 Å (6 O), In at 2.62 Å (6 O)", "Bader_charge_e": -1.31, "electron's_potential_energy_over_the_mean_at_O_eV": 0.31}, "trapped_electrons": {"in_a_bond_or_lone_pair_whose_level_is_mixed_with_r²SCAN's_highest_valence_state,_or_lies_under_it": "Sn with 3 O (and gains 1.08 e), In with 5 O (and gains 0.18 e)", "closest_of_those_metals": "Sn–In at 3.01 Å, against 3.70 in the perfect film"}}, "search": "12 relaxations at neighbouring places, 13 NEBs and 15 saddles", "ionising": "It can give electrons to the conduction band. In r²SCAN the lowest such way found has its top 0.32 eV over the start. That is only an upper bound, and has no rate, since the band lies well over its true edge at this k-point.", "hops": "None with a converged saddle and its electrons trapped all the way was found within about 3.5 eV, which doesn't show that there is none.", "notes": ["The search went on past any minimum in which its electrons stayed on the same two metals, or in the same lone pair of a Sn, Sb or Ge, and counted that as its own site."]}], "note_on_the_runs": "A run of rough relaxations has up to four, with the time of all and the steps of the longest.", "run_times": ["rough r²SCAN relaxations of a search, in our DFT code, 12 runs (149 atoms): 218 to 1,069 s each on 4 vCPUs (AMD EPYC, Intel Xeon).", "rough r²SCAN bands, with their saddles and descents, in our DFT code, 55 runs (149 atoms): 160 to 2,099 s each on 4 vCPUs (AMD EPYC, Intel Xeon).", "r²SCAN saddle search and single point, in our DFT code, 5 runs (149 atoms): 184 to 391 s each on 8 vCPUs (AMD EPYC, Intel Xeon).", "HSE06 saddle search and single point, in our DFT code, 4 runs (149 atoms): 33 to 70 s each on one H100.", "a rough r²SCAN saddle and its descents, in our DFT code (149 atoms): 248 s on 4 vCPUs (AMD EPYC).", "single points in HSE06, DD-PBE0, HISS, with the search for lower states, in our DFT code, 6 runs (149 atoms): 40 to 86 s each on one H100.", "r²SCAN relaxation and single point, in our DFT code, 3 runs (149 atoms): 135 to 319 s each on 8 vCPUs (AMD EPYC, Intel Xeon).", "HSE06 relaxation and single point, in our DFT code, 3 runs (149 atoms): 26 to 44 s each on one H100.", "the whole cell's rough r²SCAN force constants, by finite differences, in our DFT code, 5 runs (149 atoms): 150 to 190 s each on one H100.", "single point with r²SCAN, then the RPA, in our DFT code, 2 runs (149 atoms): 74 to 78 s each on one H100.", "single points in r²SCAN, HSE06, DD-PBE0, HISS, with the search for lower states, in our DFT code, 2 runs (149 atoms): 40 to 46 s each on one H100."]}